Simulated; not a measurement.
{"formula": "Y2SiS5", "space_group": "P2_1/c", "property": "orbital make-up of the electronic states", "method": {"name": "r²SCAN, with Löwdin's projections of the states", "program": "our DFT code", "known_error": "In our tests on 61 crystals, our DFT code and VASP agreed within 0.05 eV on a centre and 1 point on a share nine times in ten, but another choice of orbitals often changes a share by 10 to 60% of itself, and typically moves a centre by 0.1 eV, or by 0.3 for an early metal's d and 0.7 for a metal's p."}, "notes": ["Our DFT code projects the states on free atoms' orbitals, made orthogonal by Löwdin's method, and our own script averages over energy, so counts and shares are approximate.", "A shell's centre is the mean energy of the middle 80% of its filled states, over all its element's atoms, and its marks are the means around their 10% and 90% points. Its count includes its share of the bonds, so a formally empty shell has one too.", "Energies are from the valence-band top, and states are counted down to −17 eV. A shell may have gaps between its marks, so its centre is a mean and needn't be a level. Weight in a distant band can pull a mark far out, and the centre too.", "The shares of the highest filled and the lowest empty state are means over any states that are degenerate with them. Those within 0.3 eV can differ, since a flatter band nearby can outweigh that state.", "The rest of the states lies in shells that aren't named, such as most elements' outer s, or in no orbital, as between the atoms. Most metals' empty p shells aren't projected on, so their neighbours' counts and shares take in part of that weight.", "The d shell of Y is wide enough to take in part of the neighbours' states, so its weight in the filled states can be too high.", "The remaining notes are on the crystal's structure and ground state.", "The gap in r²SCAN is typically 20 to 30% too narrow, by our tests."], "structure": {"cell": {"a": 7.377, "b": 12.224, "c": 7.635, "beta": 101.42}, "sites": [["Y", "4e", 0.1607, 0.1663, 0.1316], ["Y", "4e", 0.238, 0.5922, 0.042], ["Si", "4e", 0.3346, 0.6158, 0.594], ["S", "4e", 0.1317, 0.7061, 0.6985], ["S", "4e", 0.1342, 0.1204, 0.499], ["S", "4e", 0.1686, 0.5288, 0.3805], ["S", "4e", 0.4197, 0.008, 0.2831], ["S", "4e", 0.4652, 0.2292, 0.9498]], "relaxed_in": "r²SCAN", "starting_structure": "a guess, made by putting other elements into another crystal's structure, and relaxing or resizing it with learned potentials"}, "values": {"filled_shells": {"Y 4d": {"electrons_per_atom": 1.7, "centre_eV": null, "lower_mark_eV": null, "upper_mark_eV": -0.7}, "Si 3p": {"electrons_per_atom": 2.2, "centre_eV": null, "lower_mark_eV": null, "upper_mark_eV": -2.6}, "S 3p": {"electrons_per_atom": 4.7, "centre_eV": -2.26, "lower_mark_eV": -4.9, "upper_mark_eV": -0.5}}, "shares_within_0.3_eV_of_the_valence_band_top_percent": {"S 3p": 89, "Y 4d": 7, "Si 3p": 1, "the rest": 4}, "shares_within_0.3_eV_of_the_conduction_band_bottom_percent": {"Y 4d": 67, "S 3p": 8, "Si 3p": 4, "the rest": 21}, "shares_of_the_highest_filled_state_percent": {"S 3p": 90, "Y 4d": 5, "Si 3p": 1, "the rest": 4}, "shares_of_the_lowest_empty_state_percent": {"Y 4d": 60, "Si 3p": 8, "S 3p": 7, "the rest": 26}}, "ground_state": {"method": "r²SCAN", "program": "our DFT code", "energy_above_hull_meV_per_atom": 34, "magnetic_order": "none"}, "notes_on_the_results": {"notes": ["Part of Y 4d lies far down, among the s bands, which pull its lower mark down to −11.5 eV, and can pull its centre too, which comes out at −3.22 eV, so neither is given as a value.", "Part of Si 3p lies far down, among the s bands, which pull its lower mark down to −12.6 eV, and can pull its centre too, which comes out at −7.01 eV, so neither is given as a value."]}, "run_times": {"this_property": ["Our DFT code, r²SCAN single point with density of states (32 atoms, 48 k-points, 320-point k-mesh for the density of states): 83 s on 16 vCPUs (AMD EPYC)."]}}